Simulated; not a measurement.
{"formula": "Mg6Pd16Si7", "space_group": "Fm-3m", "property": "orbital make-up of the electronic states", "method": {"name": "r²SCAN, with Löwdin's projections of the states", "program": "our DFT code", "known_error": "In our tests on 61 crystals, our DFT code and VASP agreed within 0.05 eV on a centre and 1 point on a share nine times in ten, but another choice of orbitals often changes a share by 10 to 60% of itself, and typically moves a centre by 0.1 eV, or by 0.3 for an early metal's d and 0.7 for a metal's p."}, "notes": ["Our DFT code projects the states on free atoms' orbitals, made orthogonal by Löwdin's method, and our own script averages over energy, so counts and shares are approximate.", "A shell's centre is the mean energy of the middle 80% of its filled states, over all its element's atoms, and its marks are the means around their 10% and 90% points. Its count includes its share of the bonds, so a formally empty shell has one too.", "Energies are from the Fermi level, and states are counted down to −12 eV, or −17 for Si 3p. A shell may have gaps between its marks, so its centre is a mean and needn't be a level. Weight in a distant band can pull a mark far out, and the centre too.", "Densities of states are of both spins, and are converged to about 5%, except beside narrow peaks and in dips. Those at the Fermi level are averaged over about 0.1 eV, so beside a steep edge they take in its tail.", "The rest of the states lies in shells that aren't named, such as most elements' outer s, or in no orbital, as between the atoms. Most metals' empty p shells aren't projected on, so their neighbours' counts and shares take in part of that weight."], "structure": {"cell": {"a": 12.034}, "sites": [["Mg", "24e", 0.2925, 0, 0], ["Pd", "32f", 0.1166, 0.1166, 0.1166], ["Pd", "32f", 0.3401, 0.3401, 0.3401], ["Si", "4a", 0, 0, 0], ["Si", "24d", 0, 0.25, 0.25]], "relaxed_in": "r²SCAN", "starting_structure": "a guess, made by putting other elements into another crystal's structure, and relaxing or resizing it with learned potentials"}, "values": {"filled_shells": {"Pd 4d": {"electrons_per_atom": 9.4, "centre_eV": -3.63, "lower_mark_eV": -5.7, "upper_mark_eV": -1.9}, "Si 3p": {"electrons_per_atom": 3.1, "centre_eV": -4.16, "lower_mark_eV": -6.5, "upper_mark_eV": -0.6}}, "states_at_the_fermi_level_per_eV_per_atom": 0.43, "mean_states_per_eV_per_atom_in_ranges_from_the_fermi_level": {"−1.5 to 0 eV": 0.38, "−0.3 to 0 eV": 0.46, "0 to 0.3 eV": 0.28, "0 to 1.5 eV": 0.27}, "shares_at_the_fermi_level_percent": {"Pd 4d": 39, "Si 3p": 35, "the rest": 26}, "states_at_the_fermi_level_per_eV_per_atom_of_its_element": {"Pd 4d": 0.31, "Si 3p": 0.62}}, "ground_state": {"method": "r²SCAN", "program": "our DFT code", "energy_above_hull_meV_per_atom": 0, "magnetic_order": "none"}, "notes_on_the_results": {"notes": ["Within 1.5 eV of the Fermi level the density of states, per eV and atom and averaged over about 0.1 eV, is highest (0.49) at −0.30 eV. It stays above half of that from −1.48 to +0.18 eV. Within 1.5 eV of the Fermi level it is lowest (0.16) at +0.25 eV."]}, "run_times": {"this_property": ["Our DFT code, r²SCAN single point with density of states (29 atoms, 5×5×5 k-mesh, 10×10×10 k-mesh for the density of states): 72 s on 16 vCPUs (Intel Xeon)."]}}